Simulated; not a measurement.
{"formula": "BaHgP2O7", "space_group": "P-1", "property": "effective masses", "method": {"name": "r²SCAN without spin–orbit coupling or phonons, as the bare bands' conductivity masses, averaged over each edge's carriers at 300 K", "program": "The DFT code and BoltzTraP2 26.3.1", "known_error": "In our tests against HSE06 with spin–orbit coupling, r²SCAN's mean masses were 8% off for the electrons of 12 semiconductors and 13% off for the holes of nine, which were mostly too light."}, "notes": ["A carrier's mass is the harmonic mean over directions.", "The distance to the next band is the least at one k-point, among the states within 0.1 eV of the edge.", "Spin–orbit coupling on its heavy atoms can change the masses markedly.", "Values are capped at 50 mₑ. A heavier mass is only rough, and the interpolation's noise can make it far too light.", "Coordinates of k are in the reciprocal axes of the conventional cell.", "The remaining notes are on the crystal's structure and ground state.", "The gap in r²SCAN is typically 20 to 30% too narrow, by our tests."], "structure": {"cell": {"a": 5.72, "b": 7.177, "c": 7.665, "alpha": 102.32, "beta": 91.25, "gamma": 91.9}, "sites": [["Ba", "2i", 0.2385, 0.2612, 0.4355], ["Hg", "2i", 0.2248, 0.1534, 0.9039], ["P", "2i", 0.2695, 0.7637, 0.2947], ["P", "2i", 0.2722, 0.6658, 0.8964], ["O", "2i", 0.0509, 0.8857, 0.3125], ["O", "2i", 0.08, 0.8053, 0.8767], ["O", "2i", 0.2357, 0.4719, 0.7772], ["O", "2i", 0.2603, 0.6288, 0.0976], ["O", "2i", 0.2702, 0.6352, 0.4268], ["O", "2i", 0.4869, 0.2396, 0.122], ["O", "2i", 0.4867, 0.8963, 0.3134]], "relaxed_in": "r²SCAN", "starting_structure": "a guess, made by putting other elements into another crystal's structure, and relaxing or resizing it with learned potentials"}, "values": {"electron_mass_mₑ": 0.66, "electron_masses_by_direction_mₑ": {"at 4° from the normal to the bc plane": 0.4, "at 4° from b": 0.7, "normal to the ab plane": 1.6}, "electron_density_of_states_mass_mₑ": 0.73, "effective_density_of_conduction_states_at_300_K_per_cm3": 1.6e+19, "conduction_bottom_at": "Γ", "distance_to_the_next_conduction_band_eV": 1.03, "hole_mass_mₑ": 2.6, "hole_masses_by_direction_mₑ": {"at 3° from the normal to the bc plane": 0.93, "at 3° from [011]": 13, "at 3° from [01−1]": "over 50"}, "hole_density_of_states_mass_mₑ": 7.3, "effective_density_of_valence_states_at_300_K_per_cm3": 5e+20, "valence_top_at": "zone-boundary point k = (0, 0.5, 0)", "distance_to_the_next_valence_band_eV": 0.01}, "ground_state": {"method": "r²SCAN", "program": "dft", "energy_above_hull_meV_per_atom": 0, "magnetic_order": "none"}, "notes_on_the_results": {"notes": ["Holes, whose edge lies at the zone-boundary point k = (0, 0.5, 0): 0.93 mₑ at 3° from the normal to the bc plane, 12.9 at 3° from [011] and 71 at 3° from [01−1], with a harmonic mean of 2.57. Their density-of-states mass, with all bands and valleys, is 7.32 mₑ. At the edge's own wavevector, the next band lies 0.13 eV lower. Among the states within 0.1 eV of the edge, that vertical distance falls to about 0.01 eV."]}, "run_times": {"this_property": ["r²SCAN single point with band energies, 5 runs (22 atoms, 36 k-points): from 14 s (bands at 86 k-points) to 31 s (bands at 320 k-points) on 16 vCPUs (Intel Xeon), summing to 2.1 min.", "r²SCAN single point with band energies (22 atoms, 36 k-points, bands at 1 k-point): 20 s on 4 vCPUs (Intel Xeon).", "BoltzTraP2, band interpolation and Boltzmann transport (22 atoms, 5 bands, 607 irreducible k-points): 6 s on 4 vCPUs (AMD EPYC).", "Together these used 36 vCPU-minutes."]}}